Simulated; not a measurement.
{"title": "Zn dissolved in Ti₂AlN", "series": ["Guests in Ti₂AlN, between the sites", "Guests in Ti₂AlN, on the Al site", "Guests in Ti₂AlN, on the N site", "Guests in Ti₂AlN, on the Ti site", "Zn in conducting nitrides, between the sites", "Zn in conducting nitrides, on a metal's site", "Zn in conducting nitrides, on a non-metal's site"], "method": "Plane-wave PAW DFT in our DFT code, in a neutral periodic cell of the ideal crystal, of fixed size, at 0 K, with no zero-point energy or spin–orbit coupling. The learned potential PET-OMat-S 1.0 proposed starting structures, and gives none of the values. r²SCAN relaxed them with quicker settings: a 2×2×2 k-mesh, a smearing of 0.2 eV, coarser grids, larger cores for a host's late metals, and plane waves that fade out around 390 eV. r²SCAN's energies are single points at those structures, on a 6×6×5 mesh (interpolated from a coarser one) with that cutoff at 510 eV and a search for lower electronic and magnetic states, and are extrapolated from a smearing of 0.1 eV to none. PBEsol, RPBE and optB86b-vdW gave single points on the coarse mesh, with spin only where r²SCAN has moments and with those structures stretched to each one's own lattice, and take r²SCAN's correction for the mesh.", "definitions": "A solution energy is that of putting one guest atom in the crystal, and is positive where that costs energy. The guest comes from hexagonal close-packed Zn. A removed host atom joins its own pure element (hexagonal close-packed Ti; face-centred cubic Al; N₂ gas), so energies for different sites aren't for one equilibrium. A relaxation volume is by how much the defect would swell the crystal at a fixed shape (which the bulk modulus also assumes), from the cell's pressure. The strain energy is roughly what that swelling would take off the solution energy, and hasn't been taken off.", "known_errors": "These solution energies haven't been checked against measurements. In tests, a final mesh 1.6 times as dense moved 9 solution energies by 0.03 eV on average (0.9% of their size, and 0.06 eV at most). Cells of twice the size moved 15 solution energies by 0.05 eV on average (1.4% of their size, and 0.19 eV at most). VASP in our DFT code's place moved 9 solution energies by 0.01 eV on average (0.3% of their size, and 0.03 eV at most).", "host": {"name": "Ti₂AlN", "structure": "layered MAX phase", "space_group": "P6_3/mmc (194)", "r²SCAN lattice constants, Å": [2.977, 2.977, 13.621], "r²SCAN bulk modulus, GPa": 167, "supercell": "128 sites, at least 11.91 Å from their images", "formation energy, eV per atom": {"r²SCAN": -1.3, "PBEsol": -1.29, "RPBE": -1.07, "optB86b-vdW": -1.28}, "r²SCAN mean Bader charges, e": {"Ti": 1.36, "Al": -0.84, "N": -1.88}}, "sites": {"on the Ti site": {"solution energy, eV": {"against pure Ti": {"r²SCAN": 2.98, "PBEsol": 3.02, "RPBE": 2.79, "optB86b-vdW": 2.95}}, "agreement": "r²SCAN, PBEsol, RPBE and optB86b-vdW put it from 2.79 to 3.02 eV, a spread of 8% of r²SCAN's value.", "in r²SCAN": {"guest's nearest atoms' distances, Å": {"N": [2.35, 2.35, 2.36], "Al": [2.61, 2.61, 2.62], "Ti": [2.97, 2.97, 2.98, 2.98, 2.98, 2.98]}, "guest's Bader charge, e": -0.12, "guest's Bader volume, Å³": 15.2, "guest's moment, μB": 0.0, "relaxation volume, Å³": 1.0, "those distances in the perfect crystal, Å": {"N": [2.08, 2.08, 2.08]}, "guest's distance from the site, Å": 0.36, "largest move of a host atom, Å": 0.07, "strain energy of the fixed cell, eV": 0.0, "atoms around the guest (x y z from it, Å)": "N -1.52 -0.88 1.56; N 1.52 -0.88 1.57; N 0.00 1.76 1.57; Al 1.54 0.89 -1.91; Al 0.00 -1.78 -1.92; Al -1.54 0.89 -1.92; Ti -1.48 -2.55 0.39; Ti -2.95 -0.01 0.39; Ti 1.49 -2.55 0.38; Ti 2.95 -0.01 0.39; Ti 1.47 2.56 0.39; Ti -1.47 2.57 0.38; Ti 1.47 0.85 2.67; Ti 0.00 -1.70 2.67; Ti -1.47 0.85 2.67"}}, "on the Al site": {"solution energy, eV": {"against pure Al": {"r²SCAN": 0.58, "PBEsol": 0.51, "RPBE": 0.5, "optB86b-vdW": 0.52}}, "agreement": "r²SCAN, PBEsol, RPBE and optB86b-vdW put it from 0.50 to 0.58 eV, a spread of 14% of r²SCAN's value.", "in r²SCAN": {"guest's nearest atoms' distances, Å": {"Ti": [2.83, 2.83, 2.83, 2.83, 2.83, 2.83], "Al": [2.96, 2.96, 2.96, 2.96, 2.96, 2.96]}, "guest's Bader charge, e": -1.05, "guest's Bader volume, Å³": 20.3, "guest's moment, μB": 0.0, "relaxation volume, Å³": 0.1, "those distances in the perfect crystal, Å": {"Ti": [2.82, 2.82, 2.82, 2.82, 2.82, 2.82], "Al": [2.98, 2.98, 2.98, 2.98, 2.98, 2.98]}, "guest's distance from the site, Å": 0.0, "largest move of a host atom, Å": 0.02, "strain energy of the fixed cell, eV": 0.0, "atoms around the guest (x y z from it, Å)": "Ti -1.48 -0.86 -2.25; Ti -1.48 -0.86 2.25; Ti 0.00 1.72 -2.25; Ti 1.49 -0.86 -2.25; Ti 0.00 1.72 2.25; Ti 1.49 -0.86 2.25; Al -2.96 0.00 0.00; Al -1.48 -2.56 0.00; Al 1.48 -2.56 0.00; Al -1.48 2.56 0.00; Al 1.48 2.56 0.00; Al 2.96 0.00 0.00"}}, "on the N site": {"solution energy, eV": {"against pure N": {"r²SCAN": 7.74, "PBEsol": 7.66, "RPBE": 6.83, "optB86b-vdW": 7.55}}, "agreement": "r²SCAN, PBEsol, RPBE and optB86b-vdW put it from 6.83 to 7.74 eV, a spread of 12% of r²SCAN's value.", "in r²SCAN": {"guest's nearest atoms' distances, Å": {"Ti": [2.31, 2.32, 2.32, 2.32, 2.32, 2.32]}, "guest's Bader charge, e": -1.34, "guest's Bader volume, Å³": 17.0, "guest's moment, μB": 0.0, "relaxation volume, Å³": 18.3, "those distances in the perfect crystal, Å": {"Ti": [2.08, 2.08, 2.08, 2.08, 2.08, 2.08]}, "guest's distance from the site, Å": 0.0, "largest move of a host atom, Å": 0.24, "strain energy of the fixed cell, eV": 0.1, "atoms around the guest (x y z from it, Å)": "Ti 0.00 1.94 1.26; Ti 1.68 -0.97 1.26; Ti -1.68 -0.97 1.26; Ti 0.00 -1.94 -1.26; Ti -1.68 0.97 -1.26; Ti 1.68 0.97 -1.26; N -1.51 2.61 0.00; N 1.51 -2.61 0.00; N -3.02 0.00 0.00; N -1.51 -2.62 0.00; N 1.51 2.62 0.00; N 3.02 0.00 0.00"}}, "added, as an interstitial": {"solution energy, eV": {"r²SCAN": 1.55, "PBEsol": 1.63, "RPBE": 1.69, "optB86b-vdW": 1.6}, "agreement": "r²SCAN, PBEsol, RPBE and optB86b-vdW put it from 1.55 to 1.69 eV, a spread of 9% of r²SCAN's value.", "in r²SCAN": {"form": "The guest lies off the sites, 1.71 Å from the nearest.", "guest's nearest atoms' distances, Å": {"Al": [2.24, 2.24, 2.25], "Ti": [2.77, 2.77, 2.77, 2.77, 2.78, 2.78]}, "guest's Bader charge, e": -2.39, "guest's Bader volume, Å³": 22.5, "guest's moment, μB": 0.0, "relaxation volume, Å³": 10.3, "atoms around the guest (x y z from it, Å)": "Al -1.93 1.14 0.00; Al 0.03 -2.24 0.00; Al 1.94 1.12 0.00; Ti -1.47 -0.85 2.19; Ti -1.47 -0.85 -2.19; Ti 1.49 -0.85 2.18; Ti 0.01 1.71 2.18; Ti 1.49 -0.85 -2.18; Ti 0.01 1.71 -2.18; N 0.01 0.01 3.39; N 0.01 0.01 -3.39; Al -3.02 -1.75 0.00", "strain energy of the fixed cell, eV": 0.03}}}, "run_times": ["r²SCAN relaxation of the perfect supercell, in our DFT code (128 atoms): 70 s on 16 vCPUs (AMD EPYC).", "r²SCAN single points at the full cutoff, on the fine mesh with a search for lower electronic states, and on the coarse mesh, in our DFT code (128 atoms): 373 s on 32 vCPUs (AMD EPYC).", "single points in PBEsol, RPBE, optB86b-vdW, in our DFT code (128 atoms): 147 s on 8 vCPUs (AMD EPYC).", "relaxations of a reference crystal or molecule in each functional, in our DFT code, 10 runs (1 to 8 atoms): 6 to 39 s each on 8 vCPUs (AMD EPYC, Intel Xeon).", "a search for single sites' forms with the learned potential PET-OMat-S 1.0, which only proposes structures, 3 runs (128 atoms): 52 to 179 s each on 4 vCPUs (AMD EPYC, Intel Xeon).", "r²SCAN relaxations of one site, in our DFT code, 3 runs (128 atoms): 107 to 190 s each on 8 vCPUs (AMD EPYC 9755, Intel Xeon Platinum 8488C).", "r²SCAN single points at the full cutoff, on the fine mesh with a search for lower electronic states, and on the coarse mesh, in our DFT code, 6 runs (128 to 129 atoms): 38 to 50 s each on one H100.", "single points in PBEsol, RPBE, optB86b-vdW, in our DFT code, 4 runs (128 to 129 atoms): 13 to 41 s each on one H100.", "a search for forms and paths with the learned potential PET-OMat-S 1.0, which only proposes structures (129 atoms): 1,551 s on 8 vCPUs (AMD EPYC).", "a stretch of the search for the lowest path, which is many r²SCAN relaxations and elastic bands, in our DFT code (129 atoms): 289 s on one H100."]}